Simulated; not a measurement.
{"property": "nucleation of a metal on a surface: a small cluster, flat against heaped", "metal": "Mo", "atoms": 4, "substrate": "bare TaC(100)", "series": ["Mo clusters on bare TaC(100), by the number of atoms", "Clusters of 4 atoms on bare TaC(100), by the metal", "Clusters of 4 Mo atoms, by the substrate"], "slab": "The slab was cut from the bulk crystal, with 4 atomic layers. The lowest 2 are held at the bulk's places. Its cell has 104 atoms. ", "method": "Plane-wave PAW DFT, with a dipole correction, a 3×3 k-mesh and 0.15 eV of Gaussian smearing, from which the energies are extrapolated to none. r²SCAN+rVV10 (cutoff 450 eV) chose the structures. RPBE (420 eV) and PBEsol (420 eV) relaxed those again wherever they give a value, with no wider search. All are on r²SCAN+rVV10's lattice. In the DFT code each final energy had a search for lower electronic states with collinear spins, which doesn't try every magnetic order. There is no spin–orbit, zero-point or thermal term, and no vibrations were calculated. The free atom is in each method's lowest state, which needn't be the real atom's.", "search": "The learned potentials PET-MAD-S v1.6.0 and PET-OMat-S v1.0.0 (with D3) and a third one relaxed 490 random, grown and altered starts, and any that split or came within 4.3 Å of its periodic image was dropped. r²SCAN+rVV10 at 450 eV on a 2×2 k-mesh shifted off Γ began to relax 16 of their low structures, and went on with 6, of which 3 had the full settings. A potential also chose some of the relaxations' steps, but every structure here ends on DFT's own forces (at most 0.06 eV/Å, or 0.08 in the other relaxed methods).", "definitions": "A cluster is heaped if an atom sits on top of others, or stands over 1.2 Å above one and clearly further from the slab, so an upright one counts. Any other is called flat, and can be tilted, puckered or even three-dimensional. Either may be a saddle. One under which a bond of the slab has parted counts apart, as reacted. Reactions, alloying and defects weren't searched for. But for their difference, the energies are of the lower of flat and heaped, and a positive binding is a gain.", "known_errors": "This method missed our own marks against measurements. In r²SCAN+rVV10, dimers' binding on metals had a median error of 47% (0.09 eV; always guessing the measured median gives 34%), too strong in 6 of 14, with the right sign in 10 of 11 changes over 0.1 eV. Lone atoms' binding, nearly all on metals, had a median error of 26% (0.53 eV; always guessing the measured median gives 15%), too strong in 21 of 26, with the right sign in 48 of 62 changes over 0.1 eV. Whether the flat cluster of six is the lower gave the observed wetting in 50 of 59 pairs, and wrongly said 'wets' in 9 and 'does not wet' in 0, while guessing that metals alone are wetted gets 50. No nitride, silica or passivated face was among these. A search of twice the effort from another seed, on 25 random pairs of this sort, ended over 0.1 eV lower for 8 of 129 structures and as much higher for 1 (by at most 1.2 eV, or 11% of that one's binding against free atoms). It found 6 forms that the first hadn't, and missed 3. With a denser mesh (and a metal one layer thicker) or a wider sheet, the binding per atom of 12 clusters of four against free atoms moved by at most 0.09 eV (2%). Heaped less flat moved by at most 0.11 eV (10% of its mean size), but for one case whose new search missed the lowest heap, by 2.0 eV.", "energies_eV": {"heaped less flat, for the whole cluster (positive if flat is lower)": {"r²SCAN+rVV10": 2.97, "RPBE": 2.56, "PBEsol": 3.12}, "binding per atom, against lone adatoms": {"r²SCAN+rVV10": 1.61, "RPBE": 1.61, "PBEsol": 1.84}, "binding of the last atom, against a lone adatom": {"r²SCAN+rVV10": 2.97, "RPBE": 2.87, "PBEsol": 3.21}, "energy per atom over the bulk metal": {"r²SCAN+rVV10": 1.37, "RPBE": 1.24, "PBEsol": 1.3}, "binding per atom, against free atoms": {"r²SCAN+rVV10": 4.61, "RPBE": 4.41, "PBEsol": 5.82}, "binding against two clusters, of 2 and 2 atoms": {"r²SCAN+rVV10": 2.87, "RPBE": 2.51, "PBEsol": 2.79}}, "agreement_on_the_sign": {"heaped less flat, for the whole cluster (positive if flat is lower)": "all 3 methods agree", "binding per atom, against lone adatoms": "all 3 methods agree"}, "structures_in_r²SCAN+rVV10": {"surface_cell_ang": [[11.35, 0.0], [0.0, 11.35]], "flat": {"shape": "planar", "raised_atoms": 0, "distances_between_neighbours_ang": [2.47, 2.47, 2.48, 2.48], "each_atom's_nearest_in_the_slab_ang": ["C 2.02", "C 2.02", "C 2.02", "C 2.02"], "heights_over_the_clean_slab's_highest_atom_but_H_ang": [1.89, 1.89, 1.89, 1.89], "largest_move_of_a_slab_atom_but_H_ang": 0.13, "bader_charge_e": 0.57, "atoms'_Hirshfeld_moments_muB": [0.2, 0.2, 0.2, 0.2], "moment_of_the_cell_muB": 0.5, "work_function_eV": 3.74, "binding_within_the_cluster_lifted_off_and_frozen_eV": 6.6, "binding_of_that_frozen_cluster_to_the_slab_eV": 11.85, "distance_to_its_periodic_image_ang": 7.9, "atoms_from_its_middle_ang": ["Mo 0.34 -1.72 0.00", "Mo -1.72 -0.34 0.00", "Mo -0.34 1.72 0.00", "Mo 1.72 0.34 0.00"], "nearest_slab_atoms_ang": ["C -2.19 -0.43 -1.96", "C 0.43 -2.19 -1.96", "C -0.43 2.19 -1.96", "C 2.19 0.43 -1.96", "Ta 0.00 0.00 -2.09", "Ta 2.70 -1.80 -1.99", "Ta -2.70 1.80 -1.99", "Ta -1.80 -2.70 -1.99", "Ta 1.80 2.70 -1.99"]}, "heaped": {"shape": "three-dimensional", "raised_atoms": 1, "distances_between_neighbours_ang": [2.32, 2.33, 2.45, 2.45, 2.88, 2.94], "each_atom's_nearest_in_the_slab_ang": ["C 1.97", "C 2.21", "C 2.21", "Ta 3.97"], "heights_over_the_clean_slab's_highest_atom_but_H_ang": [1.89, 2.07, 2.07, 3.86], "largest_move_of_a_slab_atom_but_H_ang": 0.14, "bader_charge_e": 0.54, "atoms'_Hirshfeld_moments_muB": [0.4, -0.3, -0.3, 1.1], "moment_of_the_cell_muB": 0.9, "work_function_eV": 3.72, "binding_within_the_cluster_lifted_off_and_frozen_eV": 6.73, "binding_of_that_frozen_cluster_to_the_slab_eV": 8.76, "distance_to_its_periodic_image_ang": 8.5, "atoms_from_its_middle_ang": ["Mo -0.29 1.47 -0.58", "Mo 1.53 -0.16 -0.41", "Mo -1.36 -0.72 -0.40", "Mo 0.11 -0.59 1.39"], "nearest_slab_atoms_ang": ["C -0.32 1.63 -2.55", "C -2.08 -1.05 -2.46", "C 2.33 -0.17 -2.46", "Ta 0.13 -0.66 -2.58", "Ta 1.94 2.10 -2.55", "Ta -2.59 1.20 -2.55", "Ta -0.76 3.84 -2.61", "Ta 2.77 -2.38 -2.62", "Ta -1.63 -3.26 -2.62"]}}, "lone_adatom": {"binding_against_the_free_atom_eV": {"r²SCAN+rVV10": 3.0, "RPBE": 2.8, "PBEsol": 3.99}, "in_r²SCAN+rVV10": {"each_atom's_nearest_in_the_slab_ang": ["C 1.89"], "heights_over_the_clean_slab's_highest_atom_but_H_ang": [1.77], "largest_move_of_a_slab_atom_but_H_ang": 0.13, "bader_charge_e": 0.08, "atoms'_Hirshfeld_moments_muB": [1.2], "moment_of_the_cell_muB": 0.7, "work_function_eV": 3.29}}, "free_atom's_unpaired_electrons": {"r²SCAN+rVV10": 6.0, "RPBE": 6.0, "PBEsol": 6.0}, "bulk_metal_cohesive_energy_eV": {"r²SCAN+rVV10": 5.99, "RPBE": 5.65, "PBEsol": 7.12}, "clean_slab_in_r²SCAN+rVV10": {"work_function_eV": 3.57}, "other_runs": "Those of the lone adatom, the clean slab and the other references are in this pair's record of two atoms, and each smaller cluster's in its own.", "run_times": ["relaxations with a learned potential, and not DFT, 5 runs (108 atoms): 1 to 14 s each on one shared H100.", "search for a cluster's structures on the learned potential PET-MAD-S v1.6.0 (108 atoms): 1,037 s on 8 vCPUs (AMD EPYC).", "search for a cluster's structures on the learned potential PET-OMat-S v1.0.0 (108 atoms): 819 s on 8 vCPUs (AMD EPYC).", "r²SCAN+rVV10 points of a first look at a cluster, in the DFT code, 8 runs (108 atoms): 302 to 903 s each on 16 vCPUs (AMD EPYC, Intel Xeon).", "r²SCAN+rVV10 points of a first look at a cluster (first steps chosen on PET-OMat-S v1.0.0, corrected to them), in the DFT code, 4 runs (108 atoms): 251 to 679 s each on 16 vCPUs (AMD EPYC, Intel Xeon).", "r²SCAN+rVV10 points of a first look at a cluster (first steps chosen on PET-MAD-S v1.6.0, corrected to them), in the DFT code, 4 runs (108 atoms): 524 to 915 s each on 16 vCPUs (AMD EPYC, Intel Xeon).", "r²SCAN+rVV10 points that relax a cluster (first steps chosen on PET-MAD-S v1.6.0, corrected to them), in the DFT code, 2 runs (108 atoms): 426 to 1,474 s each on 16 vCPUs (AMD EPYC).", "r²SCAN+rVV10 points that relax a cluster (first steps chosen on PET-OMat-S v1.0.0, corrected to them), in the DFT code (108 atoms): 2,030 s on 16 vCPUs (AMD EPYC).", "r²SCAN+rVV10 points that relax a cluster, with the search for lower states, in the DFT code, 3 runs (108 atoms): 862 to 2,183 s each on 32 vCPUs (AMD EPYC).", "RPBE points that relax a cluster, with the search for lower states, in the DFT code, 2 runs (108 atoms): 459 to 858 s each on 32 vCPUs (AMD EPYC).", "PBEsol points that relax a cluster, with the search for lower states, in the DFT code, 2 runs (108 atoms): 462 to 822 s each on 32 vCPUs (AMD EPYC).", "r²SCAN+rVV10 single points of a cluster lifted off its slab, with the search for lower states, in the DFT code, 2 runs (4 atoms): 140 to 461 s each on 8 vCPUs (AMD EPYC, Intel Xeon)."]}